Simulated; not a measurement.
{"property": "nucleation of a metal on a surface: a small cluster, flat against heaped", "metal": "Sn", "atoms": 4, "substrate": "a free monolayer of MoS₂, with one top S in 16 missing", "series": ["Sn clusters on a free monolayer of MoS₂, with one top S in 16 missing, by the number of atoms", "Clusters of 4 atoms on a free monolayer of MoS₂, with one top S in 16 missing, by the metal", "Clusters of 4 Sn atoms, by the substrate"], "slab": "The sheet has the bulk crystal's lattice, and one atom is held so that it can't drift. Its cell has 47 atoms.", "method": "Plane-wave PAW DFT, with a dipole correction, a 2×2 k-mesh and 0.03 eV of Gaussian smearing, from which the energies are extrapolated to none. r²SCAN+rVV10 (cutoff 450 eV) chose the structures. PBEsol (420 eV) and rev-vdW-DF2 (420 eV) relaxed those again wherever they give a value, with no wider search. All are on r²SCAN+rVV10's lattice. HSE06+D3(BJ) (420 eV) gives single points on r²SCAN+rVV10's structures. In the DFT code each final energy had a search for lower electronic states with collinear spins, which doesn't try every magnetic order. There is no spin–orbit, zero-point or thermal term, and no vibrations were calculated. The free atom is in each method's lowest state, which needn't be the real atom's.", "search": "The learned potentials PET-MAD-S v1.6.0 and PET-OMat-S v1.0.0 (with D3) and a third one relaxed 450 random, grown and altered starts, and any that split or came within 4.3 Å of its periodic image was dropped. r²SCAN+rVV10 at 450 eV on a 1×1 k-mesh shifted off Γ began to relax 18 of their low structures, and went on with 7, of which 3 had the full settings. A potential also chose some of the relaxations' steps, but every structure here ends on DFT's own forces (at most 0.06 eV/Å, or 0.08 in the other relaxed methods).", "definitions": "A cluster is heaped if an atom sits on top of others, or stands over 1.2 Å above one and clearly further from the slab, so an upright one counts. Any other is called flat, and can be tilted, puckered or even three-dimensional. Either may be a saddle. One under which a bond of the slab has parted counts apart, as reacted. Reactions, alloying and defects weren't searched for. But for their difference, the energies are of the lower of flat and heaped, and a positive binding is a gain.", "known_errors": "This method missed our own marks against measurements. In r²SCAN+rVV10, dimers' binding on metals had a median error of 47% (0.09 eV; always guessing the measured median gives 34%), too strong in 6 of 14, with the right sign in 10 of 11 changes over 0.1 eV. Lone atoms' binding, nearly all on metals, had a median error of 26% (0.53 eV; always guessing the measured median gives 15%), too strong in 21 of 26, with the right sign in 48 of 62 changes over 0.1 eV. Whether the flat cluster of six is the lower gave the observed wetting in 50 of 59 pairs, and wrongly said 'wets' in 9 and 'does not wet' in 0, while guessing that metals alone are wetted gets 50. No nitride, silica or passivated face was among these. A search of twice the effort from another seed, on 25 random pairs of this sort, ended over 0.1 eV lower for 8 of 129 structures and as much higher for 1 (by at most 1.2 eV, or 11% of that one's binding against free atoms). It found 6 forms that the first hadn't, and missed 3. With a denser mesh (and a metal one layer thicker) or a wider sheet, the binding per atom of 12 clusters of four against free atoms moved by at most 0.09 eV (2%). Heaped less flat moved by at most 0.11 eV (10% of its mean size), but for one case whose new search missed the lowest heap, by 2.0 eV.", "doubts": ["The lone adatom sits in the cell's one vacancy, so a binding against lone adatoms or smaller clusters sets one cluster on one vacancy against parts that each have their own. It's far weaker than the binding of an atom that arrives over the perfect sheet, and a negative value doesn't mean that the atoms repel.", "Some of these results are doubtful; see the notes after them."], "note": "Its flat form's atoms differ in height by 2.0 Å, so that form isn't a level layer.", "energies_eV": {"heaped less flat, for the whole cluster (positive if flat is lower)": {"r²SCAN+rVV10": 0.16, "PBEsol": 0.33, "rev-vdW-DF2": 0.25, "HSE06+D3(BJ)": 0.33}, "binding per atom, against lone adatoms": {"r²SCAN+rVV10": -0.5, "PBEsol": -0.44, "rev-vdW-DF2": -0.42, "HSE06+D3(BJ)": -0.69}, "binding of the last atom, against a lone adatom": {"r²SCAN+rVV10": -0.42, "PBEsol": -0.45, "rev-vdW-DF2": -0.35}, "binding per atom, against free atoms": {"r²SCAN+rVV10": 2.96, "PBEsol": 3.16, "rev-vdW-DF2": 2.93, "HSE06+D3(BJ)": 3.3}, "binding against two clusters, of 2 and 2 atoms": {"r²SCAN+rVV10": -0.66, "PBEsol": -0.95, "rev-vdW-DF2": -0.57, "HSE06+D3(BJ)": -1.12}}, "agreement_on_the_sign": {"heaped less flat, for the whole cluster (positive if flat is lower)": "all 4 methods agree", "binding per atom, against lone adatoms": "all 4 methods agree"}, "structures_in_r²SCAN+rVV10": {"surface_cell_ang": [[12.69, 0.0], [-6.35, 10.99]], "flat": {"shape": "three-dimensional", "raised_atoms": 0, "distances_between_neighbours_ang": [2.92, 2.96, 2.97, 3.02, 3.71], "each_atom's_nearest_in_the_slab_ang": ["S 2.64", "Mo 2.75, Mo 2.79, Mo 2.84", "S 2.68", "S 2.64"], "heights_over_the_clean_slab's_highest_atom_but_H_ang": [2.52, 0.47, 2.4, 2.39], "largest_move_of_a_slab_atom_but_H_ang": 0.14, "bader_charge_e": 1.0, "atoms'_Hirshfeld_moments_muB": [0.0, 0.0, 0.0, 0.0], "moment_of_the_cell_muB": 0.0, "highest_filled_and_lowest_empty_level_on_the_mesh_from_the_vacuum_eV": [-4.78, -3.82], "binding_within_the_cluster_lifted_off_and_frozen_eV": 8.14, "binding_of_that_frozen_cluster_to_the_slab_eV": 3.7, "distance_to_its_periodic_image_ang": 9.4, "atoms_from_its_middle_ang": ["Sn 2.07 -0.02 0.57", "Sn -1.50 -0.01 -1.48", "Sn -0.29 -1.84 0.46", "Sn -0.28 1.87 0.45"], "nearest_slab_atoms_ang": ["S 0.18 2.67 -2.03", "S 1.75 -0.06 -2.05", "S 0.19 -2.77 -2.00", "Mo -3.07 0.90 -3.55", "Mo -1.45 -1.90 -3.53", "Mo 0.20 0.86 -3.59", "S -4.63 -0.05 -1.98", "S -3.03 2.72 -1.98", "S -3.03 -2.80 -1.98"]}, "heaped": {"shape": "three-dimensional", "raised_atoms": 1, "distances_between_neighbours_ang": [2.77, 2.98, 2.99, 3.14], "each_atom's_nearest_in_the_slab_ang": ["S 2.63", "S 2.63", "Mo 2.77, Mo 2.77, Mo 2.78", "S 4.28"], "heights_over_the_clean_slab's_highest_atom_but_H_ang": [2.54, 2.54, 0.44, 3.18], "largest_move_of_a_slab_atom_but_H_ang": 0.13, "bader_charge_e": 0.93, "atoms'_Hirshfeld_moments_muB": [0.5, 0.5, 0.0, 0.4], "moment_of_the_cell_muB": 2.0, "highest_filled_and_lowest_empty_level_on_the_mesh_from_the_vacuum_eV": [-4.93, -4.47], "binding_within_the_cluster_lifted_off_and_frozen_eV": 7.71, "binding_of_that_frozen_cluster_to_the_slab_eV": 3.97, "distance_to_its_periodic_image_ang": 9.6, "atoms_from_its_middle_ang": ["Sn -0.38 2.03 0.37", "Sn -1.94 -0.69 0.37", "Sn 1.35 -0.78 -1.74", "Sn 0.97 -0.56 1.00"], "nearest_slab_atoms_ang": ["S -1.80 -0.76 -2.26", "S -0.24 1.94 -2.26", "Mo 2.98 0.15 -3.77", "Mo 1.36 -2.65 -3.77", "Mo -0.25 0.15 -3.82", "S 2.95 1.97 -2.20", "S -0.23 -3.54 -2.20", "S 4.53 -0.78 -2.20", "S 2.95 -3.53 -2.20"]}}, "states_in_HSE06+D3(BJ)": {"flat": {"moment_of_the_cell_muB": 0.0, "highest_filled_and_lowest_empty_level_on_the_mesh_from_the_vacuum_eV": [-4.91, -3.58]}, "heaped": {"moment_of_the_cell_muB": 2.0, "highest_filled_and_lowest_empty_level_on_the_mesh_from_the_vacuum_eV": [-5.02, -4.31]}, "clean slab": {"band_edges_from_the_vacuum_on_a_3x3_mesh_through_Gamma_eV": [-6.25, -4.62]}, "D3's_part_of_heaped_less_flat_which_can_jump_with_coordination_eV": 0.16}, "lone_adatom": {"binding_against_the_free_atom_eV": {"r²SCAN+rVV10": 3.46, "PBEsol": 3.6, "rev-vdW-DF2": 3.35, "HSE06+D3(BJ)": 3.99}, "in_r²SCAN+rVV10": {"each_atom's_nearest_in_the_slab_ang": ["Mo 2.99, Mo 2.99, Mo 2.99, S 3.22, S 3.22, S 3.22"], "heights_over_the_clean_slab's_highest_atom_but_H_ang": [0.73], "largest_move_of_a_slab_atom_but_H_ang": 0.08, "bader_charge_e": 0.51, "atoms'_Hirshfeld_moments_muB": [0.2], "moment_of_the_cell_muB": 2.0, "highest_filled_and_lowest_empty_level_on_the_mesh_from_the_vacuum_eV": [-5.59, -5.0]}}, "free_atom's_unpaired_electrons": {"r²SCAN+rVV10": 2.0, "PBEsol": 2.0, "rev-vdW-DF2": 2.0, "HSE06+D3(BJ)": 2.0}, "clean_slab_in_r²SCAN+rVV10": {"band_edges_from_the_vacuum_on_a_3x3_mesh_through_Gamma_eV": [-6.02, -4.85]}, "other_runs": "Those of the lone adatom, the clean slab and the other references are in this pair's record of two atoms, and each smaller cluster's in its own.", "notes_on_the_results": {"doubts": ["The program questioned the state or energy of the heaped cluster in r²SCAN+rVV10 (unconfirmed_state), the heaped cluster in rev-vdW-DF2 (unconfirmed_state), the free atom in PBEsol (fractionally_occupied_shell) and the free atom in rev-vdW-DF2 (fractionally_occupied_shell)."]}, "run_times": ["relaxations with a learned potential, and not DFT, 5 runs (51 atoms): 1 to 13 s each on one shared H100.", "search for a cluster's structures on the learned potential PET-MAD-S v1.6.0 (51 atoms): 232 s on 8 vCPUs (AMD EPYC).", "search for a cluster's structures on the learned potential PET-OMat-S v1.0.0 (51 atoms): 151 s on 8 vCPUs (AMD EPYC).", "r²SCAN+rVV10 points of a first look at a cluster, in the DFT code, 8 runs (51 atoms): 83 to 212 s each on 8 vCPUs (AMD EPYC, AMD EPYC 9755, Intel Xeon).", "r²SCAN+rVV10 points of a first look at a cluster (first steps chosen on PET-OMat-S v1.0.0, corrected to them), in the DFT code, 6 runs (51 atoms): 92 to 257 s each on 8 vCPUs (AMD EPYC, AMD EPYC 9755, Intel Xeon).", "r²SCAN+rVV10 points of a first look at a cluster (first steps chosen on PET-MAD-S v1.6.0, corrected to them), in the DFT code, 4 runs (51 atoms): 115 to 241 s each on 8 vCPUs (AMD EPYC 9755, Intel Xeon).", "r²SCAN+rVV10 points that relax a cluster (first steps chosen on PET-OMat-S v1.0.0, corrected to them), in the DFT code, 3 runs (51 atoms): 51 to 106 s each on 8 vCPUs (Intel Xeon).", "r²SCAN+rVV10 points that relax a cluster (first steps chosen on PET-MAD-S v1.6.0, corrected to them), in the DFT code, 2 runs (51 atoms): 115 to 249 s each on 8 vCPUs (Intel Xeon).", "r²SCAN+rVV10 points that relax a cluster, in the DFT code, 2 runs (51 atoms): 34 to 93 s each on 8 vCPUs (AMD EPYC, Intel Xeon).", "r²SCAN+rVV10 points that relax a cluster, with the search for lower states (first steps chosen on PET-OMat-S v1.0.0, corrected to them), in the DFT code (51 atoms): 223 s on 16 vCPUs (Intel Xeon).", "r²SCAN+rVV10 points that relax a cluster, with the search for lower states, in the DFT code, 2 runs (51 atoms): 178 to 1,236 s each on 16 vCPUs (AMD EPYC, Intel Xeon).", "PBEsol points that relax a cluster, with the search for lower states (first steps chosen on PET-OMat-S v1.0.0, corrected to them), in the DFT code (51 atoms): 68 s on 16 vCPUs (AMD EPYC).", "rev-vdW-DF2 points that relax a cluster, with the search for lower states (first steps chosen on PET-OMat-S v1.0.0, corrected to them), in the DFT code (51 atoms): 118 s on 16 vCPUs (Intel Xeon).", "HSE06+D3(BJ) single point of a cluster on its slab, with the search for lower states, in the DFT code, 2 runs (51 atoms): 1,165 to 1,641 s each on 32 vCPUs (AMD EPYC 9755, Intel Xeon).", "r²SCAN+rVV10 single points of a cluster lifted off its slab, with the search for lower states, in the DFT code, 2 runs (4 atoms): 85 to 617 s each on 8 vCPUs (AMD EPYC 9755).", "PBEsol points that relax a cluster, with the search for lower states, in the DFT code (51 atoms): 282 s on 16 vCPUs (Intel Xeon).", "rev-vdW-DF2 points that relax a cluster, with the search for lower states, in the DFT code (51 atoms): 218 s on 16 vCPUs (AMD EPYC)."]}